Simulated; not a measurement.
{"material": "Pnma MoO₃(100) on P6₃/mmc SrCuAs(10-10)", "family": "junctions of semiconductors and insulators", "design": {"substrate": "SrCuAs", "film": "MoO3", "fit": 1}, "method": "One abrupt interface between two stoichiometric slabs in vacuum, at 0 K, with the film strained to the substrate. Indices are on the axes of each space group's standard setting. Each crystal was relaxed beforehand in r²SCAN+rVV10 in VASP. The learned potential PET-MAD ranked its faces and endings, and with D3 chose the arrangement, and but for magnetic metals and some other magnets set the film's thinning and inner displacements and each slab's far face, which DFT holds as they are. r²SCAN+rVV10 in our DFT code (PAW, 480 eV, dipole correction) relaxed up to 6 Å on each side of the interface, and the same atoms of each slab alone, for up to three pairs of endings. The values are those of the pair with the highest work of separation less the cost of its two cuts, which is the potential's less what the bare slabs gain in DFT. Band edges are those of the unstrained bulk crystals in HSE06, plus any spin–orbit shift from r²SCAN in VASP, lined up by the atoms' potentials in each slab's middle, and followed to the interface along any field there.", "check_against_measurements": {"summary": "The valence offsets were compared with published measurements on 103 pairs, whatever face was measured, and the conduction offsets on 40, many of them derived from measured gaps. They were 0.91 and 0.93 eV off (root mean square). Half of the valence offsets were within 0.38 eV, but 19 missed by over 1 eV, and the worst by 3.9 eV. Sorted afterwards, those with a face that is said to be made neutral by a partly filled plane, or with a warning of a field, did no better than predicting no change, and those with a gap of over 6 eV were about 1.2 eV off. The work and the dipole are unchecked. About a fifth of the library was added after this comparison: most of its magnets, ordered alloys and semimetals, every crystal of over 24 atoms, and those with Pr, Nd or a noble gas.", "properties": {"valence offset": {"bar": "missed, with a mean error in a change of 0.92 eV, against a bar of 0.35 and 1.76 for predicting no change", "least_change_taken_as_resolved": "0.95 eV"}, "conduction offset": {"bar": "missed, with a mean error in a change of 0.70 eV, against a bar of 0.35 and 1.42 for predicting no change", "least_change_taken_as_resolved": "0.95 eV"}}}, "warnings": ["Nothing tests how far the two crystals would react in time, or whether this interface could be grown. Other faces, endings or oxygen contents can give very different values."], "caution": "Some of these results are doubtful; see the notes after them.", "substrate": {"formula": "SrCuAs", "space_group": "P6_3/mmc", "lattice_lengths_A": [4.242, 4.242, 8.512], "face": "(10-10)", "cells_in_the_ending": 1, "outer_planes_before_relaxing": "Cu, As at 1.2 Å, Sr₂ at 2.4 Å", "on_the_relaxed_bare_face": "each element's outermost atom lies at a depth of 0.0 Å for Cu, 0.8 Å for As and 2.1 Å for Sr", "hse06_gap_eV": 0.52, "r2scan_rvv10_gap_without_spin_orbit_coupling_eV": 0.11, "spin_orbit_coupling_included": true, "bare_ionisation_energy_eV": 3.52, "bare_electron_affinity_eV": 3.0}, "film": {"formula": "MoO3", "space_group": "Pnma", "lattice_lengths_A": [13.616, 3.687, 3.901], "face": "(100)", "cells_in_the_ending": 1, "outer_planes_before_relaxing": "O, MoO at 1.8 Å, O at 2.2 Å", "on_the_relaxed_bare_face": "each element's outermost atom lies at a depth of 0.0 Å for O and 1.7 Å for Mo", "note": "The lattice lengths are the unstrained crystal's, and the bare levels the strained film's.", "hse06_gap_eV": 3.2, "r2scan_rvv10_gap_without_spin_orbit_coupling_eV": 2.25, "spin_orbit_coupling_included": true, "bare_ionisation_energy_eV": 9.49, "bare_electron_affinity_eV": 6.28}, "fit": "5 cells of MoO₃(100) on 2 of SrCuAs(10-10), with [02-1] along [1-210], in 72.2 Å² and 192 atoms; the film is strained by +3.0% and −2.5% in the plane and −0.8% along its normal", "values": {"valence_offset_eV": -2.82, "conduction_offset_eV": -0.14, "work_of_separation_J_per_m2": 1.17, "shortest_distance_across_A": 1.89, "interface_dipole_eV": 3.15, "alignment": "between types I and II, as the two conduction edges are nearly level"}, "standard_errors": {"valence_offset_eV": 0.2, "conduction_offset_eV": 0.2, "interface_dipole_eV": 0.2}, "definitions": {"valence_offset_eV": "The film's valence edge less the substrate's.", "conduction_offset_eV": "The film's conduction edge less the substrate's.", "work_of_separation_J_per_m2": "The energy to part the interface into two relaxed slabs, with the film still strained.", "shortest_distance_across_A": "The shortest distance between an atom of the substrate and one of the film.", "interface_dipole_eV": "How far joining raises the film's levels against the substrate's, from where a common vacuum level puts them.", "standard_errors": "Rough allowances for tied endings, a field in a slab, charge in r²SCAN's bands or a semimetal's gap on the k-mesh. They aren't statistical, and leave out the method's own error."}, "search": ["the learned potential PET-MAD, with D3's dispersion, relaxed 32 placings, and has a work of separation of 1.29 J/m² for this one", "SrCuAs ends, before relaxing and in one cell of its face, in Cu, As at 1.2 Å, Sr₂ at 2.4 Å", "MoO₃ ends, before relaxing and in one cell of its face, in O, MoO at 1.8 Å, O at 2.2 Å"], "other_endings": [], "bonding": "shortest distance across 1.89 Å (O–As, the film's atom first); contacts within 1.17 times their covalent radii and 0.7 Å of both atoms' shortest: O–As 1.4 per nm² at 1.89 Å, O–Cu 5.5 per nm² at 2.03–2.21 Å, O–Sr 11.1 per nm² at 2.43–2.79 Å", "structure": {"cell_A": [[8.484, 0.0, 0.0], [0.0, 8.512, 0.0], [0.0, 0.0, 56.0]], "symbols": "Cu As Sr Sr Cu As Cu As Sr Sr Cu As Cu As Sr Sr Cu As Cu As Sr Sr Cu As Cu As Sr Sr Cu As Cu As Sr Sr As Cu Cu As Sr Sr Cu As Cu As Sr Sr Cu As Cu As Sr Sr Cu As Cu As Sr Sr Cu As Cu As Sr Sr Cu As Cu As Sr Sr As Cu O Mo O O O O Mo O O Mo O O O O Mo O O Mo O O O O Mo O O Mo O O O O Mo O O Mo O O O O Mo O O Mo O O O O Mo O O Mo O O O O Mo O O Mo O O O O Mo O O Mo O O O O Mo O O Mo O O O O Mo O O Mo O O O O Mo O O Mo O O O O Mo O O Mo O O O O Mo O O Mo O O O O Mo O O Mo O O O O Mo O", "substrate_atoms": 72, "positions_from_the_learned_potential_A": [[2.12, 6.38, 6.77], [8.48, 6.38, 7.61], [2.12, 0.02, 8.88], [2.12, 4.23, 8.87], [4.24, 6.38, 10.05], [4.24, 2.13, 10.0], [2.12, 2.13, 11.27], [2.12, 6.38, 11.26], [0.0, 0.0, 12.49], [0.0, 4.26, 12.49], [2.12, 6.38, 13.71], [2.12, 2.13, 13.71], [0.0, 2.13, 14.94], [0.0, 6.38, 14.94], [2.12, 0.0, 16.16], [2.12, 4.26, 16.16], [4.24, 6.38, 17.38], [4.24, 2.13, 17.38], [2.12, 2.13, 18.61], [2.12, 6.38, 18.61], [0.0, 0.0, 19.83], [0.0, 4.26, 19.83], [2.12, 6.38, 21.06], [2.12, 2.13, 21.06], [0.0, 2.13, 22.28], [0.0, 6.38, 22.28], [2.15, 8.48, 23.52], [2.15, 4.31, 23.59], [4.26, 6.41, 24.88], [4.27, 2.1, 24.66], [2.17, 2.09, 25.72], [2.13, 6.44, 25.93], [0.06, 8.5, 27.09], [0.09, 4.76, 27.63], [2.11, 2.17, 27.98], [0.07, 2.13, 29.15], [6.36, 6.38, 6.77], [4.24, 6.38, 7.61], [6.37, 0.02, 8.88], [6.36, 4.23, 8.87], [8.48, 6.38, 10.05], [0.0, 2.13, 10.0], [6.36, 2.13, 11.27], [6.36, 6.38, 11.26], [4.24, 0.0, 12.49], [4.24, 4.26, 12.49], [6.36, 6.38, 13.71], [6.36, 2.13, 13.71], [4.24, 2.13, 14.94], [4.24, 6.38, 14.94], [6.36, 0.0, 16.16], [6.36, 4.26, 16.16], [8.48, 6.38, 17.38], [8.48, 2.13, 17.38], [6.36, 2.13, 18.61], [6.36, 6.38, 18.61], [4.24, 0.0, 19.83], [4.24, 4.26, 19.83], [6.36, 6.38, 21.06], [6.36, 2.13, 21.06], [4.24, 2.13, 22.28], [4.24, 6.38, 22.28], [6.35, 8.49, 23.52], [6.34, 4.32, 23.62], [0.01, 6.4, 24.76], [8.48, 2.18, 24.68], [6.34, 2.12, 25.83], [6.37, 6.5, 25.95], [4.36, 0.06, 27.62], [4.14, 4.5, 28.92], [6.56, 2.47, 28.09], [2.52, 1.18, 30.01], [3.39, 3.04, 49.23], [3.45, 3.14, 47.57], [4.19, 4.73, 47.31], [1.63, 3.82, 47.08], [5.02, 6.37, 45.19], [2.46, 5.48, 44.98], [3.24, 7.04, 44.71], [3.29, 7.14, 43.05], [4.14, 4.59, 42.46], [4.08, 4.49, 40.79], [5.03, 6.32, 40.53], [2.5, 5.53, 40.31], [4.21, 4.69, 38.44], [1.67, 3.9, 38.21], [2.63, 5.73, 37.96], [2.58, 5.62, 36.29], [3.42, 3.07, 35.7], [3.42, 3.11, 34.05], [4.22, 4.74, 33.74], [1.7, 3.85, 33.42], [5.11, 6.39, 31.43], [2.58, 5.62, 31.52], [3.4, 7.2, 31.12], [3.55, 6.93, 29.35], [5.09, 6.44, 49.23], [5.15, 6.55, 47.57], [5.88, 8.13, 47.31], [3.32, 7.22, 47.08], [6.72, 1.27, 45.19], [4.15, 0.38, 44.98], [4.93, 1.93, 44.71], [4.99, 2.03, 43.05], [5.84, 7.99, 42.46], [5.78, 7.89, 40.79], [6.73, 1.21, 40.53], [4.2, 0.42, 40.31], [5.9, 8.1, 38.44], [3.37, 7.31, 38.21], [4.32, 0.62, 37.96], [4.27, 0.51, 36.29], [5.12, 6.47, 35.7], [5.14, 6.52, 34.06], [5.95, 8.17, 33.76], [3.43, 7.34, 33.42], [6.76, 1.26, 31.48], [4.19, 0.48, 31.13], [5.12, 2.16, 31.26], [5.18, 2.02, 29.23], [6.79, 1.34, 49.23], [6.84, 1.44, 47.57], [7.58, 3.02, 47.31], [5.02, 2.12, 47.08], [8.42, 4.67, 45.19], [5.85, 3.78, 44.98], [6.63, 5.34, 44.71], [6.68, 5.44, 43.05], [7.53, 2.89, 42.46], [7.48, 2.79, 40.79], [8.43, 4.61, 40.53], [5.89, 3.82, 40.31], [7.6, 2.99, 38.44], [5.06, 2.2, 38.21], [6.02, 4.02, 37.96], [5.97, 3.92, 36.29], [6.82, 1.37, 35.7], [6.85, 1.4, 34.04], [7.62, 3.05, 33.77], [5.09, 2.2, 33.3], [8.42, 4.7, 31.71], [5.91, 3.84, 31.05], [6.82, 5.57, 31.14], [7.03, 5.7, 29.42], [0.0, 4.74, 49.23], [0.06, 4.84, 47.57], [0.79, 6.43, 47.31], [6.72, 5.52, 47.08], [1.63, 8.08, 45.19], [7.55, 7.19, 44.98], [8.33, 0.23, 44.71], [8.38, 0.33, 43.05], [0.75, 6.29, 42.46], [0.69, 6.19, 40.79], [1.64, 8.02, 40.53], [7.59, 7.23, 40.31], [0.81, 6.39, 38.44], [6.76, 5.61, 38.21], [7.72, 7.43, 37.96], [7.67, 7.32, 36.29], [0.03, 4.77, 35.7], [0.01, 4.83, 34.05], [0.86, 6.47, 33.77], [6.76, 5.56, 33.53], [1.74, 8.15, 31.39], [7.63, 7.2, 31.62], [8.37, 0.31, 31.26], [8.29, 0.03, 29.51], [1.7, 8.15, 49.23], [1.75, 8.25, 47.57], [2.49, 1.32, 47.31], [8.41, 0.41, 47.08], [3.33, 2.97, 45.19], [0.76, 2.08, 44.98], [1.54, 3.64, 44.71], [1.59, 3.74, 43.05], [2.44, 1.18, 42.46], [2.39, 1.08, 40.79], [3.34, 2.91, 40.53], [0.8, 2.12, 40.31], [2.51, 1.29, 38.44], [8.46, 0.5, 38.21], [0.93, 2.32, 37.96], [0.88, 2.22, 36.29], [1.73, 8.18, 35.7], [1.77, 8.2, 34.06], [2.57, 1.36, 33.73], [0.03, 0.52, 33.43], [3.37, 3.1, 31.25], [0.78, 2.19, 31.09], [1.64, 3.93, 31.28], [1.57, 4.42, 29.57]], "relaxed_positions_A": [[2.12, 6.38, 6.77], [8.48, 6.38, 7.61], [2.12, 0.02, 8.88], [2.12, 4.23, 8.87], [4.24, 6.38, 10.05], [4.24, 2.13, 10.0], [2.12, 2.13, 11.27], [2.12, 6.38, 11.26], [0.0, 0.0, 12.49], [0.0, 4.26, 12.49], [2.12, 6.38, 13.71], [2.12, 2.13, 13.71], [0.0, 2.13, 14.94], [0.0, 6.38, 14.94], [2.12, 0.0, 16.16], [2.12, 4.26, 16.16], [4.24, 6.38, 17.38], [4.24, 2.13, 17.38], [2.12, 2.13, 18.61], [2.12, 6.38, 18.61], [0.0, 0.0, 19.83], [0.0, 4.26, 19.83], [2.12, 6.38, 21.06], [2.12, 2.13, 21.06], [0.0, 2.13, 22.28], [0.0, 6.38, 22.28], [2.13, 8.49, 23.52], [2.14, 4.29, 23.6], [4.24, 6.42, 24.88], [4.24, 2.08, 24.63], [2.14, 2.06, 25.68], [2.11, 6.45, 25.9], [0.02, 8.5, 27.12], [0.03, 4.76, 27.65], [2.13, 2.17, 27.92], [0.09, 2.15, 29.17], [6.36, 6.38, 6.77], [4.24, 6.38, 7.61], [6.37, 0.02, 8.88], [6.36, 4.23, 8.87], [8.48, 6.38, 10.05], [0.0, 2.13, 10.0], [6.36, 2.13, 11.27], [6.36, 6.38, 11.26], [4.24, 0.0, 12.49], [4.24, 4.26, 12.49], [6.36, 6.38, 13.71], [6.36, 2.13, 13.71], [4.24, 2.13, 14.94], [4.24, 6.38, 14.94], [6.36, 0.0, 16.16], [6.36, 4.26, 16.16], [8.48, 6.38, 17.38], [8.48, 2.13, 17.38], [6.36, 2.13, 18.61], [6.36, 6.38, 18.61], [4.24, 0.0, 19.83], [4.24, 4.26, 19.83], [6.36, 6.38, 21.06], [6.36, 2.13, 21.06], [4.24, 2.13, 22.28], [4.24, 6.38, 22.28], [6.34, 8.51, 23.51], [6.33, 4.3, 23.62], [-0.0, 6.41, 24.76], [8.44, 2.18, 24.68], [6.3, 2.11, 25.83], [6.37, 6.5, 25.89], [4.34, -0.02, 27.63], [4.12, 4.48, 29.01], [6.57, 2.42, 28.08], [2.55, 1.27, 29.99], [3.34, 2.96, 49.21], [3.4, 3.07, 47.55], [4.14, 4.65, 47.29], [1.58, 3.74, 47.06], [4.97, 6.3, 45.17], [2.41, 5.41, 44.96], [3.19, 6.97, 44.69], [3.24, 7.07, 43.03], [4.09, 4.51, 42.44], [4.03, 4.41, 40.77], [4.98, 6.24, 40.51], [2.45, 5.45, 40.29], [4.16, 4.62, 38.42], [1.62, 3.83, 38.19], [2.58, 5.65, 37.94], [2.53, 5.55, 36.27], [3.37, 2.99, 35.68], [3.35, 3.0, 34.02], [4.19, 4.68, 33.73], [1.65, 3.8, 33.39], [5.09, 6.4, 31.63], [2.54, 5.57, 31.53], [3.38, 7.2, 31.23], [3.57, 6.92, 29.46], [5.04, 6.37, 49.21], [5.1, 6.47, 47.55], [5.83, 8.06, 47.29], [3.27, 7.15, 47.06], [6.67, 1.19, 45.17], [4.1, 0.3, 44.96], [4.88, 1.86, 44.69], [4.94, 1.96, 43.03], [5.78, 7.92, 42.44], [5.73, 7.82, 40.77], [6.68, 1.13, 40.51], [4.15, 0.34, 40.29], [5.85, 8.02, 38.42], [3.32, 7.23, 38.19], [4.27, 0.54, 37.94], [4.22, 0.44, 36.27], [5.07, 6.4, 35.68], [5.09, 6.41, 34.03], [5.94, 8.1, 33.75], [3.41, 7.29, 33.41], [6.79, 1.25, 31.52], [4.12, 0.49, 31.11], [5.12, 2.14, 31.26], [5.2, 1.99, 29.31], [6.74, 1.26, 49.21], [6.79, 1.36, 47.55], [7.53, 2.95, 47.29], [4.97, 2.04, 47.06], [8.37, 4.6, 45.17], [5.8, 3.71, 44.96], [6.58, 5.26, 44.69], [6.63, 5.36, 43.03], [7.48, 2.81, 42.44], [7.43, 2.71, 40.77], [8.37, 4.54, 40.51], [5.84, 3.75, 40.29], [7.55, 2.91, 38.42], [5.01, 2.13, 38.19], [5.97, 3.95, 37.94], [5.92, 3.84, 36.27], [6.77, 1.29, 35.68], [6.8, 1.29, 34.03], [7.6, 2.98, 33.76], [5.07, 2.16, 33.29], [8.38, 4.66, 31.68], [5.87, 3.84, 31.07], [6.77, 5.58, 31.2], [6.9, 5.72, 29.46], [-0.05, 4.67, 49.21], [0.01, 4.77, 47.55], [0.74, 6.35, 47.29], [6.67, 5.45, 47.06], [1.58, 8.0, 45.17], [7.5, 7.11, 44.96], [8.28, 0.16, 44.69], [8.33, 0.26, 43.03], [0.69, 6.22, 42.44], [0.64, 6.12, 40.77], [1.59, 7.94, 40.51], [7.54, 7.15, 40.29], [0.76, 6.32, 38.42], [6.71, 5.53, 38.19], [7.67, 7.35, 37.94], [7.62, 7.25, 36.27], [-0.02, 4.7, 35.68], [-0.05, 4.7, 34.03], [0.85, 6.4, 33.77], [6.73, 5.5, 33.48], [1.72, 8.08, 31.62], [7.61, 7.2, 31.58], [8.42, 0.29, 31.28], [8.51, -0.04, 29.54], [1.65, 8.07, 49.21], [1.7, 8.17, 47.55], [2.44, 1.25, 47.29], [8.36, 0.34, 47.06], [3.28, 2.89, 45.17], [0.71, 2.0, 44.96], [1.49, 3.56, 44.69], [1.54, 3.66, 43.03], [2.39, 1.11, 42.44], [2.34, 1.01, 40.77], [3.28, 2.84, 40.51], [0.75, 2.05, 40.29], [2.46, 1.21, 38.42], [8.41, 0.42, 38.19], [0.88, 2.25, 37.94], [0.83, 2.14, 36.27], [1.68, 8.1, 35.68], [1.7, 8.08, 34.02], [2.56, 1.31, 33.72], [0.02, 0.48, 33.43], [3.35, 3.06, 31.28], [0.84, 2.13, 31.05], [1.62, 3.96, 31.28], [1.54, 4.41, 29.55]], "largest_force_eV_per_A": 0.064}, "notes_on_the_results": {"warnings": ["The slab of SrCuAs carries a field, by which its levels are put 0.18 eV higher at the interface than in its middle. The values are less sure for that.", "In r²SCAN's narrower gaps the two crystals' bands overlap, so charge that passes between them may make the offsets too small.", "The joined cell has rearranged, moving an atom of Cu in SrCuAs by 1.9 Å, and another search could end elsewhere.", "The crystals have begun to react or mix, and the values include that. These atoms have lost at least half of their shortest bonds to their own crystal, and are bonded to the other: 1 Sr of SrCuAs (from Cu to O) and 1 Cu of SrCuAs (from As to O)."]}, "run_times": ["structure search with the learned potential PET-MAD and D3 (192 atoms): 993 s on 16 vCPUs (Intel Xeon).", "r²SCAN+rVV10 potentials and edges of a bulk crystal in our DFT code, 2 runs (6 to 16 atoms): 6 to 8 s each on 16 vCPUs (AMD EPYC).", "HSE06 band edges of a bulk crystal in our DFT code, 2 runs (6 to 16 atoms): 10 to 13 s each on 16 vCPUs (AMD EPYC, Intel Xeon).", "r²SCAN+rVV10 relaxation of a slab in our DFT code, 3 runs (72 to 192 atoms): 97 to 2,757 s each on 16 vCPUs (AMD EPYC, Intel Xeon).", "r²SCAN+rVV10 single point of a slab in our DFT code (192 atoms): 486 s on 60 vCPUs (Intel Xeon).", "r²SCAN+rVV10 single point of a slab in our DFT code, 2 runs (72 to 120 atoms): 149 to 200 s each on 16 vCPUs (Intel Xeon)."]}